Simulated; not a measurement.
{"formula": "La2BiInO7", "space_group": "Imma", "property": "orbital make-up of the electronic states", "method": {"name": "r²SCAN, with Löwdin's projections of the states", "program": "our DFT code", "known_error": "In our tests on 61 crystals, our DFT code and VASP agreed within 0.05 eV on a centre and 1 point on a share nine times in ten, but another choice of orbitals often changes a share by 10 to 60% of itself, and typically moves a centre by 0.1 eV, or by 0.3 for an early metal's d and 0.7 for a metal's p."}, "notes": ["Our DFT code projects the states on free atoms' orbitals, made orthogonal by Löwdin's method, and our own script averages over energy, so counts and shares are approximate.", "A shell's centre is the mean energy of the middle 80% of its filled states, over all its element's atoms, and its marks are the means around their 10% and 90% points. Its count includes its share of the bonds, so a formally empty shell has one too.", "What a shell has below the lowest energy that is counted, as in the 2s bands of N, O and F, is left out, so its count can be short.", "Energies are from the valence-band top, and states are counted down to −12 eV, or −17 for Bi 6s and In 5s. A shell may have gaps between its marks, so its centre is a mean and needn't be a level. Weight in a distant band can pull a mark far out, and the centre too.", "The shares of the highest filled and the lowest empty state are means over any states that are degenerate with them. Those within 0.3 eV can differ, since a flatter band nearby can outweigh that state.", "The rest of the states lies in shells that aren't named, such as most elements' outer s, or in no orbital, as between the atoms. Most metals' empty p shells aren't projected on, so their neighbours' counts and shares take in part of that weight.", "The d shell of La is wide enough to take in part of the neighbours' states, so its weight in the filled states can be too high.", "The f shell of La is empty in the free atom, so its count is mixed in from other states, and its weight in the filled states depends much on the projection.", "These states are calculated without spin–orbit coupling, which would split Bi 6p and In 5p.", "The remaining notes are on the crystal's structure and ground state.", "The gap of an oxide of Zn, Cd, In or tetravalent Sn in r²SCAN is often half the real one."], "values": {"filled_shells": {"La 5d": {"electrons_per_atom": 1.1, "centre_eV": -2.54, "lower_mark_eV": -4.1, "upper_mark_eV": -1.3}, "La 4f": {"electrons_per_atom": 0.2, "centre_eV": -1.7, "lower_mark_eV": -3.3, "upper_mark_eV": -0.7}, "Bi 6s": {"electrons_per_atom": 1.0, "centre_eV": -8.98, "lower_mark_eV": -10.4, "upper_mark_eV": -7.2}, "Bi 6p": {"electrons_per_atom": 1.1, "centre_eV": -4.3, "lower_mark_eV": -5.4, "upper_mark_eV": -2.7}, "In 5s": {"electrons_per_atom": 0.6, "centre_eV": -4.54, "lower_mark_eV": -6.3, "upper_mark_eV": -2.7}, "In 5p": {"electrons_per_atom": 0.7, "centre_eV": -2.9, "lower_mark_eV": -4.5, "upper_mark_eV": -1.5}, "O 2p": {"electrons_per_atom": 4.9, "centre_eV": -2.15, "lower_mark_eV": -4.4, "upper_mark_eV": -0.8}}, "shares_within_0.3_eV_of_the_valence_band_top_percent": {"O 2p": 93, "In 5s": 1, "the rest": 5}, "shares_within_0.3_eV_of_the_conduction_band_bottom_percent": {"O 2p": 50, "Bi 6s": 23, "In 5s": 4, "La 5d": 2, "the rest": 20}, "shares_of_the_highest_filled_state_percent": {"O 2p": 95, "the rest": 5}, "shares_of_the_lowest_empty_state_percent": {"O 2p": 46, "Bi 6s": 22, "In 5s": 5, "La 5d": 2, "the rest": 24}}, "structure": {"cell": {"a": 7.649, "b": 7.818, "c": 10.889}, "sites": [["La", "4a", 0, 0, 0], ["La", "4c", 0.25, 0.25, 0.25], ["Bi", "4b", 0, 0, 0.5], ["In", "4d", 0.25, 0.25, 0.75], ["O", "4e", 0, 0.25, 0.1264], ["O", "4e", 0, 0.25, 0.4209], ["O", "4e", 0, 0.25, 0.8427], ["O", "16j", 0.2043, 0.033, 0.6255]], "relaxed_in": "r²SCAN", "starting_structure": "a guess, made by putting other elements into another crystal's structure, and relaxing or resizing it with learned potentials"}, "ground_state": {"method": "r²SCAN", "program": "our DFT code", "energy_above_hull_meV_per_atom": 0, "magnetic_order": "none"}, "run_times": {"this_property": ["Our DFT code, r²SCAN single point with density of states (22 atoms, 4×4×4 k-mesh, 9×9×9 k-mesh for the density of states): 37 s on 16 vCPUs (AMD EPYC)."]}}